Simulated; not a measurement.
{"material": "P-43m Cu₃TaSe₄(110) on Fd-3m La₂Zr₂O₇(110)", "family": "junctions of semiconductors and insulators", "design": {"substrate": "La2Zr2O7", "film": "Cu3TaSe4", "fit": 1}, "method": "One abrupt interface between two stoichiometric slabs in vacuum, at 0 K, with the film strained to the substrate. Indices are on the axes of each space group's standard setting. Each crystal was relaxed beforehand in r²SCAN+rVV10 in VASP. The learned potential PET-MAD ranked its faces and endings, and with D3 chose the arrangement, and but for magnetic metals and some other magnets set the film's thinning and inner displacements and each slab's far face, which DFT holds as they are. r²SCAN+rVV10 in our DFT code (PAW, 480 eV, dipole correction) relaxed up to 6 Å on each side of the interface, and the same atoms of each slab alone, for up to three pairs of endings. The values are those of the pair with the highest work of separation less the cost of its two cuts, which is the potential's less what the bare slabs gain in DFT. That pair's bare film is then compared, by its shape, with a table, made once beforehand, of the substrates that this library's calculations relaxed for the same cut of its face. Here the most like of them lies clearly above the lowest in a cell that tiles this one, of those with no more paired anions. So the film is also started from that lowest slab, strained to fit, and relaxed and run in the same way as the search's. It ends 0.11 J/m² lower, so the work of separation, the film's bare levels and the dipole are that film's. The field that carries the film's band edges to the interface in the joined cell is still fitted with the search's own film. Band edges are those of the unstrained bulk crystals in HSE06, plus any spin–orbit shift, lined up by the atoms' potentials in each slab's middle, and followed to the interface along any field there. The spin–orbit shifts of La₂Zr₂O₇ and Cu₃TaSe₄ are from r²SCAN in VASP.", "check_against_measurements": {"summary": "The valence offsets were compared with published measurements on 103 pairs, whatever face was measured, and the conduction offsets on 40, many of them derived from measured gaps. They were 0.91 and 0.93 eV off (root mean square). Half of the valence offsets were within 0.38 eV, but 19 missed by over 1 eV, and the worst by 3.9 eV. Sorted afterwards, those with a face that is said to be made neutral by a partly filled plane, or with a warning of a field, did no better than predicting no change, and those with a gap of over 6 eV were about 1.2 eV off. The work and the dipole are unchecked. About a fifth of the library was added after this comparison: most of its magnets, ordered alloys and semimetals, every crystal of over 24 atoms, and those with Pr, Nd or a noble gas.", "properties": {"valence offset": {"bar": "missed, with a mean error in a change of 0.92 eV, against a bar of 0.35 and 1.76 for predicting no change", "least_change_taken_as_resolved": "0.95 eV"}, "conduction offset": {"bar": "missed, with a mean error in a change of 0.70 eV, against a bar of 0.35 and 1.42 for predicting no change", "least_change_taken_as_resolved": "0.95 eV"}}}, "known_limit": "Our DFT code often warns that a k-mesh, which is shifted off Γ, lacks the crystal's symmetry. For 107 bulk crystals with that warning, the HSE06 gaps were within 0.1 eV of VASP's. Its effect on the slabs is untested.", "warnings": ["Nothing tests how far the two crystals would react in time, or whether this interface could be grown. Other faces, endings or oxygen contents can give very different values."], "caution": "Some of these results are doubtful; see the notes after them.", "substrate": {"formula": "La2Zr2O7", "space_group": "Fd-3m", "lattice_lengths_A": [10.784, 10.784, 10.784], "face": "(110)", "cells_in_the_ending": 1, "outer_planes_before_relaxing": "O₂, LaZr at 0.3 Å, O₂ at 0.7 Å, La₂Zr₂O₆ at 2.2 Å (the cut goes through a plane of O₄, and leaves it partly filled, with O₂)", "on_the_relaxed_bare_face": "each element's outermost atom lies at a depth of 0.0 Å for O, 0.2 Å for La and 0.3 Å for Zr", "hse06_gap_eV": 5.55, "r2scan_rvv10_gap_without_spin_orbit_coupling_eV": 4.49, "spin_orbit_coupling_included": true, "bare_ionisation_energy_eV": 6.64, "bare_electron_affinity_eV": 1.1}, "film": {"formula": "Cu3TaSe4", "space_group": "P-43m", "lattice_lengths_A": [5.619, 5.619, 5.619], "face": "(110)", "cells_in_the_ending": 1, "outer_planes_before_relaxing": "CuSe, CuTaSe₂ at 2.0 Å (the cut goes through a plane of Cu₂Se₂, and leaves it partly filled, with CuSe)", "on_the_relaxed_bare_face": "each element's outermost atom lies at a depth of 0.0 Å for Se, 1.9 Å for Ta and 1.9 Å for Cu", "note": "The lattice lengths are the unstrained crystal's, and the bare levels the strained film's.", "hse06_gap_eV": 2.39, "r2scan_rvv10_gap_without_spin_orbit_coupling_eV": 1.74, "spin_orbit_coupling_included": true, "bare_ionisation_energy_eV": 7.2, "bare_electron_affinity_eV": 4.8}, "fit": "2 cells of Cu₃TaSe₄(110) on 1 of La₂Zr₂O₇(110), with [1-10] along [1-10], in 82.2 Å² and 190 atoms; the film is strained by −4.0% and −4.0% in the plane and +3.3% along its normal", "values": {"valence_offset_eV": 2.11, "conduction_offset_eV": -1.05, "work_of_separation_J_per_m2": 0.61, "shortest_distance_across_A": 1.89, "interface_dipole_eV": 2.66, "alignment": "straddling (type I), with the lower conduction edge in Cu₃TaSe₄ and the higher valence edge in Cu₃TaSe₄"}, "standard_errors": {}, "definitions": {"valence_offset_eV": "The film's valence edge less the substrate's.", "conduction_offset_eV": "The film's conduction edge less the substrate's.", "work_of_separation_J_per_m2": "The energy to part the interface into two relaxed slabs, with the film still strained.", "shortest_distance_across_A": "The shortest distance between an atom of the substrate and one of the film.", "interface_dipole_eV": "How far joining raises the film's levels against the substrate's, from where a common vacuum level puts them."}, "search": ["the learned potential PET-MAD, with D3's dispersion, relaxed 32 placings, and has a work of separation of 0.76 J/m² for this one, against its own bare slabs", "La₂Zr₂O₇ ends, before relaxing and in one cell of its face, in O₂, LaZr at 0.3 Å, O₂ at 0.7 Å, La₂Zr₂O₆ at 2.2 Å (the cut goes through a plane of O₄, and leaves it partly filled, with O₂)", "Cu₃TaSe₄ ends, before relaxing and in one cell of its face, in CuSe, CuTaSe₂ at 2.0 Å (the cut goes through a plane of Cu₂Se₂, and leaves it partly filled, with CuSe)"], "other_endings": [], "bonding": "shortest distance across 1.89 Å (Cu–O, the film's atom first); contacts within 1.17 times their covalent radii and 0.7 Å of both atoms' shortest: Cu–O 2.4 per nm² at 1.89–1.90 Å, Se–La 3.6 per nm² at 3.15–3.67 Å, Cu–La 1.2 per nm² at 3.65 Å", "structure": {"cell_A": [[7.625, 0.0, 0.0], [0.0, 10.784, 0.0], [0.0, 0.0, 56.0]], "symbols": "O O La Zr O O La La Zr Zr O O O O O O O O O O La La Zr Zr O O O O La La Zr Zr O O O O O O O O O O La La Zr Zr O O O O La La Zr Zr O O O O O O O O O O La La Zr Zr O O O O La La Zr Zr O O O O O O O O O O La La Zr Zr O O O O La La Zr Zr O O O O O O O O La Zr O O Se Cu Cu Ta Se Se Se Cu Cu Se Cu Ta Se Se Se Cu Cu Se Cu Ta Se Se Se Cu Cu Se Cu Ta Se Se Se Cu Cu Se Cu Ta Se Se Cu Se Se Cu Cu Ta Se Se Se Cu Cu Se Cu Ta Se Se Se Cu Cu Se Cu Ta Se Se Se Cu Cu Se Cu Ta Se Se Se Cu Cu Se Cu Ta Se Se Cu Se", "substrate_atoms": 110, "positions_from_the_learned_potential_A": [[5.93, 8.13, 7.44], [1.7, 8.14, 7.43], [3.81, 9.62, 7.66], [7.62, 9.26, 7.76], [1.49, 0.01, 7.98], [6.13, 0.01, 7.98], [1.93, 6.74, 9.44], [5.7, 6.74, 9.43], [1.81, 1.2, 9.6], [5.82, 1.2, 9.6], [3.81, 8.34, 9.47], [0.0, 5.55, 9.58], [0.0, 2.13, 9.52], [3.81, 0.68, 9.3], [0.0, 8.57, 9.59], [3.81, 5.23, 9.51], [1.6, 10.75, 11.12], [2.25, 2.71, 10.98], [5.37, 2.71, 10.97], [6.03, 10.75, 11.12], [7.62, 4.05, 11.28], [3.81, 9.31, 11.51], [7.62, 9.36, 11.5], [3.81, 4.12, 11.28], [6.03, 8.11, 11.76], [5.38, 5.39, 11.79], [2.24, 5.39, 11.79], [1.6, 8.11, 11.76], [5.72, 1.35, 13.32], [1.91, 1.35, 13.32], [5.72, 6.74, 13.32], [1.91, 6.74, 13.32], [0.0, 2.7, 13.32], [3.81, 0.0, 13.32], [3.81, 7.63, 13.32], [0.0, 5.85, 13.32], [3.81, 3.16, 13.32], [0.0, 10.32, 13.32], [5.39, 5.39, 14.9], [6.05, 8.09, 14.9], [1.58, 8.09, 14.9], [2.23, 5.39, 14.9], [3.81, 9.44, 15.23], [0.0, 4.04, 15.23], [3.81, 4.04, 15.23], [0.0, 9.44, 15.23], [2.23, 2.7, 15.55], [1.58, 0.0, 15.55], [6.05, 0.0, 15.55], [5.39, 2.7, 15.55], [1.91, 6.74, 17.13], [5.72, 6.74, 17.13], [1.91, 1.35, 17.13], [5.72, 1.35, 17.13], [3.81, 8.09, 17.13], [0.0, 5.39, 17.13], [0.0, 2.23, 17.13], [3.81, 0.46, 17.13], [0.0, 8.55, 17.13], [3.81, 4.93, 17.13], [1.58, 0.0, 18.71], [2.23, 2.7, 18.71], [5.39, 2.7, 18.71], [6.05, 0.0, 18.71], [0.0, 4.04, 19.04], [3.81, 9.44, 19.04], [0.0, 9.44, 19.04], [3.81, 4.04, 19.04], [6.05, 8.09, 19.37], [5.39, 5.39, 19.37], [2.23, 5.39, 19.37], [1.58, 8.09, 19.37], [5.72, 1.35, 20.95], [1.91, 1.35, 20.95], [5.72, 6.74, 20.95], [1.91, 6.74, 20.95], [0.0, 2.7, 20.95], [3.81, 0.0, 20.95], [3.81, 7.63, 20.95], [0.0, 5.85, 20.95], [3.81, 3.16, 20.95], [0.0, 10.32, 20.95], [5.4, 5.38, 22.48], [6.04, 8.12, 22.46], [1.6, 8.1, 22.53], [2.26, 5.4, 22.48], [3.84, 9.32, 22.81], [7.61, 4.07, 22.96], [3.82, 4.12, 22.96], [0.0, 9.36, 22.79], [2.22, 2.74, 23.27], [1.58, 10.77, 23.15], [6.02, 10.77, 23.15], [5.36, 2.69, 23.28], [2.0, 6.7, 24.8], [5.73, 6.68, 24.91], [1.78, 1.26, 24.64], [5.77, 1.22, 24.65], [3.94, 8.3, 24.82], [0.06, 5.53, 24.65], [7.58, 2.15, 24.77], [3.78, 0.68, 24.88], [7.52, 8.61, 24.69], [3.83, 5.17, 24.74], [1.47, 0.05, 26.26], [6.13, 10.63, 26.22], [3.52, 9.77, 26.64], [0.07, 9.19, 26.56], [6.64, 7.57, 27.04], [1.81, 8.23, 26.62], [4.38, 1.85, 48.57], [6.3, 0.71, 48.02], [4.23, 8.54, 46.54], [4.18, 0.46, 46.54], [6.26, 9.85, 46.38], [2.21, 9.87, 46.55], [0.39, 1.84, 44.4], [2.27, 0.32, 44.47], [6.08, 0.43, 44.39], [4.15, 1.84, 44.51], [0.39, 8.55, 42.38], [0.39, 0.48, 42.38], [2.4, 9.87, 42.38], [6.01, 9.86, 42.38], [4.21, 1.84, 40.31], [6.11, 0.39, 40.33], [2.3, 0.39, 40.33], [0.4, 1.84, 40.35], [4.2, 8.55, 38.28], [4.2, 0.48, 38.28], [6.21, 9.87, 38.28], [2.2, 9.86, 38.28], [0.4, 1.84, 36.2], [2.3, 0.39, 36.22], [6.12, 0.39, 36.22], [4.21, 1.84, 36.25], [0.39, 8.55, 34.17], [0.39, 0.48, 34.17], [2.4, 9.87, 34.17], [6.01, 9.86, 34.17], [4.27, 1.76, 32.1], [6.16, 0.29, 32.06], [2.3, 0.35, 32.09], [0.39, 1.83, 32.14], [4.1, 8.53, 29.94], [4.19, 0.51, 30.02], [6.19, 9.82, 29.93], [2.17, 9.97, 29.94], [5.95, 0.41, 28.03], [4.23, 2.02, 28.08], [4.38, 7.24, 48.57], [6.3, 6.1, 48.02], [4.23, 3.15, 46.54], [4.18, 5.85, 46.54], [6.26, 4.46, 46.38], [2.21, 4.47, 46.55], [0.39, 7.24, 44.4], [2.27, 5.71, 44.47], [6.08, 5.82, 44.39], [4.15, 7.23, 44.51], [0.39, 3.16, 42.38], [0.39, 5.87, 42.38], [2.4, 4.47, 42.38], [6.01, 4.47, 42.38], [4.21, 7.24, 40.31], [6.11, 5.78, 40.33], [2.3, 5.78, 40.33], [0.4, 7.24, 40.35], [4.2, 3.16, 38.28], [4.2, 5.87, 38.28], [6.21, 4.47, 38.28], [2.2, 4.47, 38.28], [0.4, 7.24, 36.2], [2.3, 5.78, 36.22], [6.12, 5.78, 36.22], [4.21, 7.24, 36.25], [0.39, 3.16, 34.17], [0.39, 5.87, 34.17], [2.4, 4.47, 34.17], [6.01, 4.47, 34.17], [4.18, 7.32, 32.07], [6.1, 5.85, 32.15], [2.31, 5.8, 32.18], [0.41, 7.26, 32.16], [4.41, 3.19, 30.19], [4.13, 5.81, 30.14], [6.32, 4.67, 30.03], [2.26, 4.31, 30.3], [6.12, 6.42, 28.42], [3.79, 6.96, 28.07]], "relaxed_positions_A": [[5.93, 8.13, 7.44], [1.7, 8.14, 7.43], [3.81, 9.62, 7.66], [7.62, 9.26, 7.76], [1.49, 0.01, 7.98], [6.13, 0.01, 7.98], [1.93, 6.74, 9.44], [5.7, 6.74, 9.43], [1.81, 1.2, 9.6], [5.82, 1.2, 9.6], [3.81, 8.34, 9.47], [0.0, 5.55, 9.58], [0.0, 2.13, 9.52], [3.81, 0.68, 9.3], [0.0, 8.57, 9.59], [3.81, 5.23, 9.51], [1.6, 10.75, 11.12], [2.25, 2.71, 10.98], [5.37, 2.71, 10.97], [6.03, 10.75, 11.12], [7.62, 4.05, 11.28], [3.81, 9.31, 11.51], [7.62, 9.36, 11.5], [3.81, 4.12, 11.28], [6.03, 8.11, 11.76], [5.38, 5.39, 11.79], [2.24, 5.39, 11.79], [1.6, 8.11, 11.76], [5.72, 1.35, 13.32], [1.91, 1.35, 13.32], [5.72, 6.74, 13.32], [1.91, 6.74, 13.32], [0.0, 2.7, 13.32], [3.81, 0.0, 13.32], [3.81, 7.63, 13.32], [0.0, 5.85, 13.32], [3.81, 3.16, 13.32], [0.0, 10.32, 13.32], [5.39, 5.39, 14.9], [6.05, 8.09, 14.9], [1.58, 8.09, 14.9], [2.23, 5.39, 14.9], [3.81, 9.44, 15.23], [0.0, 4.04, 15.23], [3.81, 4.04, 15.23], [0.0, 9.44, 15.23], [2.23, 2.7, 15.55], [1.58, 0.0, 15.55], [6.05, 0.0, 15.55], [5.39, 2.7, 15.55], [1.91, 6.74, 17.13], [5.72, 6.74, 17.13], [1.91, 1.35, 17.13], [5.72, 1.35, 17.13], [3.81, 8.09, 17.13], [0.0, 5.39, 17.13], [0.0, 2.23, 17.13], [3.81, 0.46, 17.13], [0.0, 8.55, 17.13], [3.81, 4.93, 17.13], [1.58, 0.0, 18.71], [2.23, 2.7, 18.71], [5.39, 2.7, 18.71], [6.05, 0.0, 18.71], [0.0, 4.04, 19.04], [3.81, 9.44, 19.04], [0.0, 9.44, 19.04], [3.81, 4.04, 19.04], [6.05, 8.09, 19.37], [5.39, 5.39, 19.37], [2.23, 5.39, 19.37], [1.58, 8.09, 19.37], [5.72, 1.35, 20.95], [1.91, 1.35, 20.95], [5.72, 6.74, 20.95], [1.91, 6.74, 20.95], [0.0, 2.7, 20.95], [3.81, 0.0, 20.95], [3.81, 7.63, 20.95], [0.0, 5.85, 20.95], [3.81, 3.16, 20.95], [0.0, 10.32, 20.95], [5.4, 5.38, 22.5], [6.04, 8.11, 22.48], [1.6, 8.09, 22.55], [2.26, 5.39, 22.48], [3.84, 9.32, 22.81], [7.63, 4.07, 22.96], [3.82, 4.11, 22.97], [0.0, 9.35, 22.78], [2.22, 2.73, 23.27], [1.59, 10.76, 23.16], [6.02, 10.76, 23.16], [5.36, 2.69, 23.28], [1.99, 6.7, 24.8], [5.74, 6.68, 24.87], [1.79, 1.26, 24.65], [5.78, 1.22, 24.65], [3.93, 8.3, 24.84], [0.05, 5.53, 24.67], [7.58, 2.14, 24.77], [3.78, 0.69, 24.91], [7.52, 8.62, 24.69], [3.83, 5.17, 24.74], [1.46, 0.05, 26.28], [6.14, 10.68, 26.27], [3.51, 9.75, 26.66], [0.05, 9.19, 26.56], [6.55, 7.6, 27.01], [1.78, 8.22, 26.65], [4.38, 1.86, 48.66], [6.31, 0.72, 48.11], [4.23, 8.56, 46.63], [4.19, 0.47, 46.63], [6.26, 9.86, 46.47], [2.21, 9.88, 46.64], [0.4, 1.86, 44.49], [2.27, 0.33, 44.56], [6.08, 0.44, 44.48], [4.16, 1.85, 44.6], [0.39, 8.56, 42.47], [0.39, 0.49, 42.47], [2.4, 9.88, 42.47], [6.01, 9.87, 42.47], [4.21, 1.86, 40.4], [6.12, 0.4, 40.42], [2.31, 0.4, 40.42], [0.4, 1.86, 40.44], [4.2, 8.56, 38.37], [4.21, 0.49, 38.37], [6.21, 9.88, 38.37], [2.2, 9.87, 38.37], [0.4, 1.86, 36.29], [2.3, 0.4, 36.32], [6.12, 0.4, 36.31], [4.21, 1.86, 36.34], [0.39, 8.56, 34.26], [0.39, 0.49, 34.26], [2.4, 9.88, 34.26], [6.01, 9.87, 34.26], [4.29, 1.81, 32.21], [6.16, 0.32, 32.15], [2.32, 0.41, 32.21], [0.4, 1.85, 32.23], [4.11, 8.56, 30.06], [4.22, 0.52, 30.14], [6.21, 9.83, 30.02], [2.19, 9.99, 30.08], [5.96, 0.39, 28.1], [4.21, 1.98, 28.18], [4.38, 7.25, 48.66], [6.31, 6.11, 48.11], [4.23, 3.16, 46.63], [4.19, 5.86, 46.63], [6.26, 4.47, 46.47], [2.21, 4.49, 46.64], [0.4, 7.25, 44.49], [2.27, 5.72, 44.56], [6.08, 5.83, 44.48], [4.16, 7.24, 44.6], [0.39, 3.17, 42.47], [0.39, 5.88, 42.47], [2.4, 4.49, 42.47], [6.01, 4.48, 42.47], [4.21, 7.25, 40.4], [6.12, 5.79, 40.42], [2.31, 5.79, 40.42], [0.4, 7.25, 40.44], [4.2, 3.17, 38.37], [4.21, 5.88, 38.37], [6.21, 4.49, 38.37], [2.2, 4.48, 38.37], [0.4, 7.25, 36.29], [2.3, 5.79, 36.32], [6.12, 5.79, 36.31], [4.21, 7.25, 36.34], [0.39, 3.17, 34.26], [0.39, 5.88, 34.26], [2.4, 4.49, 34.26], [6.01, 4.48, 34.26], [4.19, 7.32, 32.18], [6.11, 5.86, 32.21], [2.31, 5.81, 32.27], [0.41, 7.27, 32.24], [4.41, 3.2, 30.26], [4.12, 5.83, 30.24], [6.32, 4.71, 30.05], [2.26, 4.32, 30.38], [6.03, 6.45, 28.42], [3.72, 7.01, 28.22]], "largest_force_eV_per_A": 0.042}, "notes_on_the_results": {"warnings": ["La₂Zr₂O₇'s bare levels, and so the dipole, are those of its partly filled plane, and may be far from a real surface's. So may the line-up, where the crystals hardly bond.", "In the slab of Cu₃TaSe₄, the elements' potentials have shifted from the bulk's by amounts that differ by 0.31 eV, and their mean places its edges.", "Cu₃TaSe₄'s bare levels, and so the dipole, are those of its partly filled plane, and may be far from a real surface's. So may the line-up, where the crystals hardly bond.", "Alone, the slab of Cu₃TaSe₄ has rearranged, moving an atom of Cu by 3.8 Å. Its bare levels are that slab's, and the work is measured against it.", "The joined cell is the search's own, and wasn't started again from the lower bare film, so it may not be the lowest. A lower one would have a higher work, and could have another line-up and dipole.", "The comparison with measurements had each search's own bare slabs and joined cell, so it doesn't test a work that is found this way."]}, "run_times": ["structure search with the learned potential PET-MAD and D3 (190 atoms): 483 s on 16 vCPUs (AMD EPYC).", "r²SCAN+rVV10 potentials and edges of a bulk crystal in our DFT code, 2 runs (8 to 22 atoms): 5 to 9 s each on 16 vCPUs (AMD EPYC).", "HSE06 band edges of a bulk crystal in our DFT code (22 atoms): 13 s on 60 vCPUs (AMD EPYC).", "HSE06 band edges of a bulk crystal in our DFT code (8 atoms): 12 s on 16 vCPUs (AMD EPYC).", "r²SCAN+rVV10 relaxation of a slab in our DFT code, 3 runs (80 to 190 atoms): 69 to 1,345 s each on 16 vCPUs (AMD EPYC).", "r²SCAN+rVV10 single point of a slab in our DFT code, 3 runs (80 to 190 atoms): 122 to 1,147 s each on 16 vCPUs (Intel Xeon).", "r²SCAN+rVV10 relaxation of the film that starts from the table's slab in our DFT code (80 atoms): 282 s on 16 vCPUs (Intel Xeon).", "r²SCAN+rVV10 single point of the film that starts from the table's slab in our DFT code (80 atoms): 104 s on 16 vCPUs (Intel Xeon).", "HSE06 band edges of La₂Zr₂O₇, at listed points and over the zone, in our DFT code (22 atoms): 28 s on 16 vCPUs (AMD EPYC).", "HSE06 band edges of Cu₃TaSe₄, at listed points and over the zone, in our DFT code (8 atoms): 18 s on 16 vCPUs (AMD EPYC)."]}